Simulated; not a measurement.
{"series": "O replaced by 2 Cl (2/3 for each (1×1) cell), on bare (-111) faces of the class: oxide", "what_changes": "the material, and with it the slab's cell and thickness", "about": "These values are gathered from the members' own records, and the series may have further members that aren't given here. A pair of members is compared in the methods that have both. The methods disagree on it if two put it in opposite orders, each by more than any stated margin, and it's otherwise too close to tell if one is within that margin. Signs are counted likewise. A percentage is null where the mean size is within the margin. Agreement between methods doesn't show that they're right.", "quantities": [{"quantity": "the mean energy of O(surface) + 2 HCl(g) → 2 Cl(surface) + H₂O(g), in eV", "methods_and_checks": ["r²SCAN+rVV10, on the lowest structures that a search on learned potentials and DFT's relaxations found. A mean or a change counts from the starting surface. RPBE, rev-vdW-DF2 and HSE06 are single points on the r²SCAN+rVV10 structures and lattice, and of those only rev-vdW-DF2 has dispersion. The cell keeps the untreated lattice, so a modified layer can be strained. Energies have no zero-point, thermal or spin–orbit terms, and none is a barrier. These values haven't been checked against measurements."], "members": [{"member": "bare monoclinic HfO₂(-111), at 1.5 per nm²", "note": "The added atoms lie on the surface, and break none of its back bonds.", "r²SCAN+rVV10": -2.33, "RPBE": -1.24, "rev-vdW-DF2": -2.0, "HSE06": -1.94}, {"member": "bare monoclinic ZrO₂(-111), at 1.5 per nm²", "note": "The added atoms lie on the surface, and break none of its back bonds.", "r²SCAN+rVV10": -2.34, "RPBE": -1.26, "rev-vdW-DF2": -2.03, "HSE06": -1.96}], "agreement": {"margin": 0.03, "all methods": {"on_each_member's_sign": {"agree": 2, "disagree": 0}, "on_each_pair's_order": {"agree": 0, "disagree": 0, "too_close_to_tell": 1}}, "RPBE against r²SCAN+rVV10": {"on_each_member's_sign": {"agree": 2, "disagree": 0}, "on_each_pair's_order": {"agree": 0, "disagree": 0, "too_close_to_tell": 1}, "mean_difference": 1.08, "mean_absolute_difference_as_percent_of_the_mean_size": 46.5, "mean_absolute_difference_in_changes_between_members_as_percent_of_their_mean_size": null}, "rev-vdW-DF2 against r²SCAN+rVV10": {"on_each_member's_sign": {"agree": 2, "disagree": 0}, "on_each_pair's_order": {"agree": 0, "disagree": 0, "too_close_to_tell": 1}, "mean_difference": 0.32, "mean_absolute_difference_as_percent_of_the_mean_size": 13.7, "mean_absolute_difference_in_changes_between_members_as_percent_of_their_mean_size": null}, "HSE06 against r²SCAN+rVV10": {"on_each_member's_sign": {"agree": 2, "disagree": 0}, "on_each_pair's_order": {"agree": 0, "disagree": 0, "too_close_to_tell": 1}, "mean_difference": 0.385, "mean_absolute_difference_as_percent_of_the_mean_size": 16.5, "mean_absolute_difference_in_changes_between_members_as_percent_of_their_mean_size": null}}}, {"quantity": "the rise of the vacuum level over the slab's inside, in eV", "methods_and_checks": ["r²SCAN+rVV10, on the lowest structures that a search on learned potentials and DFT's relaxations found. A mean or a change counts from the starting surface. RPBE, rev-vdW-DF2 and HSE06 are single points on the r²SCAN+rVV10 structures and lattice, and of those only rev-vdW-DF2 has dispersion. The cell keeps the untreated lattice, so a modified layer can be strained. Energies have no zero-point, thermal or spin–orbit terms, and none is a barrier. These values haven't been checked against measurements."], "members": [{"member": "bare monoclinic HfO₂(-111), at 1.5 per nm²", "r²SCAN+rVV10": 0.6, "RPBE": 0.62, "rev-vdW-DF2": 0.55, "HSE06": 0.61}, {"member": "bare monoclinic ZrO₂(-111), at 1.5 per nm²", "r²SCAN+rVV10": 0.68, "RPBE": 0.7, "rev-vdW-DF2": 0.62, "HSE06": 0.68}], "agreement": {"margin": 0.03, "all methods": {"on_each_member's_sign": {"agree": 2, "disagree": 0}, "on_each_pair's_order": {"agree": 1, "disagree": 0}}, "RPBE against r²SCAN+rVV10": {"on_each_member's_sign": {"agree": 2, "disagree": 0}, "on_each_pair's_order": {"agree": 1, "disagree": 0}, "mean_difference": 0.02, "mean_absolute_difference_as_percent_of_the_mean_size": 3.1, "mean_absolute_difference_in_changes_between_members_as_percent_of_their_mean_size": 0.0}, "rev-vdW-DF2 against r²SCAN+rVV10": {"on_each_member's_sign": {"agree": 2, "disagree": 0}, "on_each_pair's_order": {"agree": 1, "disagree": 0}, "mean_difference": -0.055, "mean_absolute_difference_as_percent_of_the_mean_size": 8.6, "mean_absolute_difference_in_changes_between_members_as_percent_of_their_mean_size": 12.5}, "HSE06 against r²SCAN+rVV10": {"on_each_member's_sign": {"agree": 2, "disagree": 0}, "on_each_pair's_order": {"agree": 1, "disagree": 0}, "mean_difference": 0.005, "mean_absolute_difference_as_percent_of_the_mean_size": 0.8, "mean_absolute_difference_in_changes_between_members_as_percent_of_their_mean_size": 12.5}}}]}